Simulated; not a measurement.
{"material": "Fm-3m AgCl(110) on Fm-3m K₂SiF₆(110)", "family": "junctions of semiconductors and insulators", "design": {"substrate": "K2SiF6", "film": "AgCl", "fit": 1}, "method": "One abrupt interface between two stoichiometric slabs in vacuum, at 0 K, with the film strained to the substrate. Indices are on the axes of each space group's standard setting. Each crystal was relaxed beforehand in r²SCAN+rVV10 in VASP. The learned potential PET-MAD ranked its faces and endings, and with D3 chose the arrangement, and but for magnetic metals and some other magnets set the film's thinning and inner displacements and each slab's far face, which DFT holds as they are. r²SCAN+rVV10 in our DFT code (PAW, 480 eV, dipole correction) relaxed up to 6 Å on each side of the interface, and the same atoms of each slab alone, for up to three pairs of endings. The values are those of the pair with the highest work of separation less the cost of its two cuts, which is the potential's less what the bare slabs gain in DFT. Band edges are those of the unstrained bulk crystals in HSE06, plus any spin–orbit shift from r²SCAN in VASP, lined up by the atoms' potentials in each slab's middle, and followed to the interface along any field there.", "check_against_measurements": {"summary": "The valence offsets were compared with published measurements on 103 pairs, whatever face was measured, and the conduction offsets on 40, many of them derived from measured gaps. They were 0.91 and 0.93 eV off (root mean square). Half of the valence offsets were within 0.38 eV, but 19 missed by over 1 eV, and the worst by 3.9 eV. Sorted afterwards, those with a face that is said to be made neutral by a partly filled plane, or with a warning of a field, did no better than predicting no change, and those with a gap of over 6 eV were about 1.2 eV off. The work and the dipole are unchecked. About a fifth of the library was added after this comparison: most of its magnets, ordered alloys and semimetals, every crystal of over 24 atoms, and those with Pr, Nd or a noble gas.", "properties": {"valence offset": {"bar": "missed, with a mean error in a change of 0.92 eV, against a bar of 0.35 and 1.76 for predicting no change", "least_change_taken_as_resolved": "0.95 eV"}, "conduction offset": {"bar": "missed, with a mean error in a change of 0.70 eV, against a bar of 0.35 and 1.42 for predicting no change", "least_change_taken_as_resolved": "0.95 eV"}}}, "known_limit": "Our DFT code often warns that a k-mesh, which is shifted off Γ, lacks the crystal's symmetry. For 107 bulk crystals with that warning, the HSE06 gaps were within 0.1 eV of VASP's. Its effect on the slabs is untested.", "warnings": ["Nothing tests how far the two crystals would react in time, or whether this interface could be grown. Other faces, endings or oxygen contents can give very different values."], "substrate": {"formula": "K2SiF6", "space_group": "Fm-3m", "lattice_lengths_A": [7.905, 7.905, 7.905], "face": "(110)", "cells_in_the_ending": 1, "outer_planes_before_relaxing": "F₂, K₂SiF₂ at 1.2 Å, F₂ at 2.4 Å, F₂ at 2.8 Å", "on_the_relaxed_bare_face": "each element's outermost atom lies at a depth of 0.0 Å for F, 1.1 Å for Si and 1.2 Å for K", "hse06_gap_eV": 10.2, "r2scan_rvv10_gap_without_spin_orbit_coupling_eV": 8.76, "spin_orbit_coupling_included": false, "bare_ionisation_energy_eV": 10.39, "bare_electron_affinity_eV": 0.18}, "film": {"formula": "AgCl", "space_group": "Fm-3m", "lattice_lengths_A": [5.502, 5.502, 5.502], "face": "(110)", "cells_in_the_ending": 1, "outer_planes_before_relaxing": "AgCl, AgCl at 1.9 Å", "on_the_relaxed_bare_face": "each element's outermost atom lies at a depth of 0.0 Å for Cl and 0.6 Å for Ag", "note": "The lattice lengths are the unstrained crystal's, and the bare levels the strained film's.", "hse06_gap_eV": 2.36, "r2scan_rvv10_gap_without_spin_orbit_coupling_eV": 1.42, "spin_orbit_coupling_included": true, "bare_ionisation_energy_eV": 6.76, "bare_electron_affinity_eV": 4.4}, "fit": "2 cells of AgCl(110) on 1 of K₂SiF₆(110), with [001] along [1-10], in 44.2 Å² and 111 atoms; the film is strained by +1.6% and +1.6% in the plane and −2.3% along its normal", "values": {"valence_offset_eV": 4.78, "conduction_offset_eV": -3.06, "work_of_separation_J_per_m2": 0.4, "shortest_distance_across_A": 2.86, "interface_dipole_eV": 1.15, "alignment": "straddling (type I), with the lower conduction edge in AgCl and the higher valence edge in AgCl"}, "standard_errors": {}, "definitions": {"valence_offset_eV": "The film's valence edge less the substrate's.", "conduction_offset_eV": "The film's conduction edge less the substrate's.", "work_of_separation_J_per_m2": "The energy to part the interface into two relaxed slabs, with the film still strained.", "shortest_distance_across_A": "The shortest distance between an atom of the substrate and one of the film.", "interface_dipole_eV": "How far joining raises the film's levels against the substrate's, from where a common vacuum level puts them."}, "search": ["the learned potential PET-MAD, with D3's dispersion, relaxed 32 placings, and has a work of separation of 0.44 J/m² for this one", "K₂SiF₆ ends, before relaxing and in one cell of its face, in F₂, K₂SiF₂ at 1.2 Å, F₂ at 2.4 Å, F₂ at 2.8 Å", "AgCl ends, before relaxing and in one cell of its face, in AgCl, AgCl at 1.9 Å"], "other_endings": [], "bonding": "shortest distance across 2.86 Å (Ag–F, the film's atom first); contacts within 1.17 times their covalent radii and 0.7 Å of both atoms' shortest: Cl–K 4.5 per nm² at 3.01–3.03 Å", "structure": {"cell_A": [[5.589, 0.0, 0.0], [0.0, 7.905, 0.0], [0.0, 0.0, 56.0]], "symbols": "F F K K Si F F F F F F K K Si F F F F F F K K Si F F F F F F K K Si F F F F F F K K Si F F F F F F K K Si F F F F F F K K Si F F F F Ag Cl Ag Cl Ag Cl Ag Cl Ag Cl Ag Cl Ag Cl Ag Cl Ag Cl Ag Cl Ag Cl Ag Cl Ag Cl Ag Cl Ag Cl Ag Cl Ag Cl Ag Cl Ag Cl Ag Cl Ag Cl Ag Cl Ag Cl Ag Cl", "substrate_atoms": 63, "positions_from_the_learned_potential_A": [[4.36, 0.01, 7.02], [1.22, 0.01, 7.02], [2.79, 1.87, 8.23], [2.79, 6.04, 8.22], [5.59, 0.0, 8.16], [5.59, 6.21, 8.21], [5.58, 1.7, 8.21], [1.19, 0.0, 9.4], [4.4, 0.0, 9.4], [1.6, 3.95, 9.75], [3.98, 3.95, 9.75], [5.59, 5.96, 11.0], [5.59, 1.95, 11.0], [2.79, 3.95, 10.97], [2.79, 2.26, 10.96], [2.79, 5.65, 10.97], [3.99, 3.95, 12.16], [1.59, 3.95, 12.16], [4.39, 0.0, 12.64], [1.2, 0.0, 12.64], [2.79, 1.98, 13.84], [2.79, 5.93, 13.84], [0.0, 0.0, 13.84], [5.59, 6.21, 13.84], [5.59, 1.7, 13.84], [1.2, 0.0, 15.04], [4.39, 0.0, 15.04], [1.59, 3.95, 15.43], [4.0, 3.95, 15.43], [0.0, 5.93, 16.63], [5.59, 1.98, 16.63], [2.79, 3.95, 16.63], [2.79, 2.25, 16.63], [2.79, 5.65, 16.63], [4.0, 3.95, 17.84], [1.59, 3.95, 17.84], [4.39, 0.0, 18.23], [1.2, 0.0, 18.23], [2.79, 1.98, 19.43], [2.79, 5.93, 19.43], [0.0, 0.0, 19.43], [0.0, 6.21, 19.43], [0.0, 1.7, 19.43], [1.2, 0.0, 20.63], [4.39, 0.0, 20.63], [1.6, 3.97, 21.12], [4.0, 3.96, 21.12], [0.0, 5.95, 22.25], [0.0, 1.96, 22.23], [2.8, 3.96, 22.3], [2.8, 2.26, 22.29], [2.8, 5.65, 22.33], [3.99, 3.94, 23.52], [1.61, 3.94, 23.52], [4.4, 7.87, 23.91], [1.2, 7.87, 23.91], [2.8, 1.88, 24.97], [2.8, 5.95, 25.07], [0.01, 0.0, 25.12], [0.01, 6.2, 25.17], [0.01, 1.71, 25.07], [1.21, 0.04, 26.3], [4.4, 0.04, 26.3], [2.87, 0.15, 48.65], [0.06, 0.16, 48.98], [0.04, 6.09, 47.15], [2.83, 6.09, 46.92], [2.79, 0.16, 45.02], [0.02, 0.17, 45.1], [0.02, 6.09, 43.16], [2.82, 6.09, 43.16], [2.82, 0.16, 41.26], [0.02, 0.16, 41.26], [0.02, 6.09, 39.36], [2.82, 6.09, 39.36], [2.82, 0.16, 37.46], [0.02, 0.16, 37.46], [0.02, 6.09, 35.56], [2.82, 6.09, 35.56], [2.82, 0.16, 33.66], [0.02, 0.16, 33.66], [0.02, 6.05, 31.7], [2.82, 6.14, 31.8], [2.82, 0.22, 29.61], [0.02, 0.18, 29.89], [0.01, 6.12, 28.04], [2.8, 5.95, 28.11], [2.87, 4.11, 48.65], [0.06, 4.11, 48.98], [0.04, 2.13, 47.15], [2.83, 2.13, 46.92], [2.79, 4.11, 45.02], [0.02, 4.12, 45.1], [0.02, 2.14, 43.16], [2.82, 2.14, 43.16], [2.82, 4.12, 41.26], [0.02, 4.12, 41.26], [0.02, 2.14, 39.36], [2.82, 2.14, 39.36], [2.82, 4.12, 37.46], [0.02, 4.12, 37.46], [0.02, 2.14, 35.56], [2.82, 2.14, 35.56], [2.82, 4.12, 33.66], [0.02, 4.12, 33.66], [0.02, 2.15, 31.77], [2.82, 2.09, 31.77], [2.8, 4.08, 29.99], [0.01, 4.06, 29.77], [5.58, 2.02, 27.94], [2.8, 2.32, 27.94]], "relaxed_positions_A": [[4.36, 0.01, 7.02], [1.22, 0.01, 7.02], [2.79, 1.87, 8.23], [2.79, 6.04, 8.22], [5.59, 0.0, 8.16], [5.59, 6.21, 8.21], [5.58, 1.7, 8.21], [1.19, 0.0, 9.4], [4.4, 0.0, 9.4], [1.6, 3.95, 9.75], [3.98, 3.95, 9.75], [5.59, 5.96, 11.0], [5.59, 1.95, 11.0], [2.79, 3.95, 10.97], [2.79, 2.26, 10.96], [2.79, 5.65, 10.97], [3.99, 3.95, 12.16], [1.59, 3.95, 12.16], [4.39, 0.0, 12.64], [1.2, 0.0, 12.64], [2.79, 1.98, 13.84], [2.79, 5.93, 13.84], [0.0, 0.0, 13.84], [5.59, 6.21, 13.84], [5.59, 1.7, 13.84], [1.2, 0.0, 15.04], [4.39, 0.0, 15.04], [1.59, 3.95, 15.43], [4.0, 3.95, 15.43], [0.0, 5.93, 16.63], [5.59, 1.98, 16.63], [2.79, 3.95, 16.63], [2.79, 2.25, 16.63], [2.79, 5.65, 16.63], [4.0, 3.95, 17.84], [1.59, 3.95, 17.84], [4.39, 0.0, 18.23], [1.2, 0.0, 18.23], [2.79, 1.98, 19.43], [2.79, 5.93, 19.43], [0.0, 0.0, 19.43], [0.0, 6.21, 19.43], [0.0, 1.7, 19.43], [1.2, 0.0, 20.63], [4.39, 0.0, 20.63], [1.6, 3.96, 21.07], [4.0, 3.96, 21.07], [0.0, 5.95, 22.26], [0.0, 1.97, 22.24], [2.8, 3.96, 22.26], [2.8, 2.27, 22.25], [2.8, 5.66, 22.26], [3.99, 3.96, 23.47], [1.6, 3.96, 23.47], [4.4, 7.91, 23.85], [1.2, 7.91, 23.85], [2.8, 1.91, 25.0], [2.8, 6.0, 25.04], [0.0, 0.02, 25.07], [0.0, 6.22, 25.07], [0.0, 1.72, 25.02], [1.21, 0.04, 26.23], [4.39, 0.04, 26.23], [2.86, 0.12, 48.65], [0.05, 0.12, 48.97], [0.03, 6.05, 47.14], [2.83, 6.05, 46.92], [2.79, 0.12, 45.01], [0.01, 0.13, 45.1], [0.02, 6.06, 43.16], [2.81, 6.06, 43.16], [2.81, 0.13, 41.26], [0.02, 0.13, 41.26], [0.02, 6.06, 39.36], [2.81, 6.06, 39.36], [2.81, 0.13, 37.46], [0.02, 0.13, 37.46], [0.02, 6.06, 35.56], [2.81, 6.06, 35.56], [2.81, 0.13, 33.66], [0.02, 0.13, 33.66], [0.02, 6.04, 31.76], [2.81, 6.09, 31.78], [2.81, 0.14, 29.7], [0.01, 0.14, 29.89], [0.01, 6.11, 28.07], [2.8, 5.93, 28.07], [2.86, 4.07, 48.65], [0.05, 4.08, 48.97], [0.03, 2.1, 47.14], [2.83, 2.1, 46.92], [2.79, 4.07, 45.01], [0.01, 4.08, 45.1], [0.02, 2.11, 43.16], [2.81, 2.11, 43.16], [2.81, 4.08, 41.26], [0.02, 4.08, 41.26], [0.02, 2.11, 39.36], [2.81, 2.11, 39.36], [2.81, 4.08, 37.46], [0.02, 4.08, 37.46], [0.02, 2.11, 35.56], [2.81, 2.11, 35.56], [2.81, 4.08, 33.66], [0.02, 4.08, 33.66], [0.02, 2.12, 31.78], [2.81, 2.07, 31.77], [2.8, 4.06, 29.96], [0.01, 4.06, 29.79], [5.59, 2.03, 28.03], [2.8, 2.22, 27.99]], "largest_force_eV_per_A": 0.034}, "run_times": ["structure search with the learned potential PET-MAD and D3 (111 atoms): 248 s on 16 vCPUs (AMD EPYC).", "r²SCAN+rVV10 potentials and edges of a bulk crystal in our DFT code, 2 runs (2 to 9 atoms): 5 to 7 s each on 16 vCPUs (AMD EPYC, Intel Xeon).", "HSE06 band edges of a bulk crystal in our DFT code, 2 runs (2 to 9 atoms): 9 to 10 s each on 16 vCPUs (AMD EPYC, Intel Xeon).", "r²SCAN+rVV10 relaxation of a slab in our DFT code, 3 runs (48 to 111 atoms): 39 to 492 s each on 16 vCPUs (AMD EPYC, Intel Xeon).", "r²SCAN+rVV10 single point of a slab in our DFT code, 3 runs (48 to 111 atoms): 66 to 183 s each on 16 vCPUs (Intel Xeon)."]}